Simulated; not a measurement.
{"property": "local vibrational modes of a defect", "host": "bixbyite In₂O₃", "formula": "In2O3", "defect": "N on a site of O", "symbol": "N_O", "charge": "0", "space_group_of_the_host": "Ia-3", "series": ["Local modes of an atom on a site of O in bixbyite In₂O₃", "Local modes of N_O in bixbyite In₂O₃, by charge", "Local modes of N_O(0) across hosts"], "method": "Every value is calculated by DFT, and not measured, in the plane-wave PAW program VASP 6.6.1, and is in the meta-GGA r²SCAN unless it's under another method's name. The cell has 80 sites, on the lattice of r²SCAN in our DFT code, with one mean-value k-point, a cutoff of 500 eV and the PAW files In_d, N_GW_new and O_GW_new. Each run began with a rough one in PBEsol. The form and spin that it starts from were the lowest at this charge in HSE06, in a search of many sites, shapes and spins in our DFT code, on an earlier build, in which this charge is stable for some Fermi levels. That leaves out states whose carrier spreads into the host's bands. Such a search misses a lower form in about 4% of cases. r²SCAN relaxed that start, and moved the light atom (N#1) by ±0.02 Å along three axes. The other force constants began as the perfect supercell's in r²SCAN, with guessed springs for new bonds. Those that a local mode needs were then calculated, by further moves along it, until at least 95% of it lay along calculated moves. That analysis is by our own code. To compare methods, the screened hybrid HSE06 and the GGAs PBEsol and RPBE were each set to relax the defect in that cell, and to move it there along the highest of those modes, up to three (only the highest of a degenerate set), allowing for a small change in their shape. All keep that one lattice. Each method's own would change its values. There is no dispersion term, spin–orbit coupling, temperature or zero-point expansion of the lattice.", "lab_check": "For modes of heavier atoms, r²SCAN passed a check against 45 measured lines in semiconductors, with none in an oxide. It found no mode for one. Its harmonic values of the rest were 2.0% off on average and 9% at worst, and its changes between defects in one host were 8% off, with the right sign in 269 of the 270 that were over 3%. HSE06 was about 2% off, and PBEsol and RPBE 3 to 4% too low. Over both H and heavier atoms, 45 isotope shifts were 4.6% off. Most of the measured lines were read in abstracts, reviews and tables, and no mode in a gap of the host's bands was among them.", "known_error": "In 95 defects in oxides, nitrides and other crystals with wide gaps, a cell of about twice this size changed local modes by 0.5% on average and 2.6% at most, but for one that relaxed otherwise. A 2×2×2 k-mesh changed those of about 120 defects by 0.2% on average and 3% at most. Harder PAW files at 950 eV changed 115 defects' modes by 0.5% on average and 7% at most. Moving every atom changed three defects' by at most 0.2%. A mode near a band's edge can count as local in one cell and not in another, and one can be missed if it's weakly localised, above all in a gap, or if it lies mostly on a displaced neighbour. Under 1,000 cm⁻¹ HSE06's values, which come from its forces, are now and then rough. ", "definitions": "A local mode here lies outside the perfect crystal's phonon bands (over 1% above their top, or in a gap and 2.5% clear of them), and has at least 30% of its kinetic energy on the light atoms and their neighbours. The defect's other atoms may have modes of their own, which are given apart, and only where they were calculated and lie over 2% above the bands. The point group is that of the atoms within about 3 Å of the defect, to 0.05 Å. Modes that it makes degenerate are given as one, at their mean, since the cell's shape and its k-points can split them, and can lower the point group too. Wavenumbers are harmonic unless they're called anharmonic, and are for each element's commonest isotope. Whether a mode shows in infrared absorption or Raman scattering isn't calculated. A light atom's force constants and own wavenumbers are with every other atom held, along its three principal axes, and aren't lines of a spectrum. Its quartiles are those of the wavenumbers among which its kinetic energy along that axis is shared once all atoms move. Inside the host's bands these are rough, since they rest mostly on the perfect crystal's force constants, and are no sharp lines. A small v is a vacancy.", "notes": ["The perfect host's force constants were calculated with the PAW file In_d_GW in place of In_d."], "structure_in_r²SCAN": {"shape": "One N lies on a 4-fold site of O, with 4 In at 2.13 to 2.42 Å.", "point_group": "C1", "atoms_Å": {"N#1": "0.000 0.000 0.000", "In#2": "1.635 -0.924 -1.013", "In#3": "-1.297 1.621 -0.678", "In#4": "-1.279 -0.918 1.529", "In#5": "1.296 1.302 1.573", "O#6": "-2.759 0.413 0.568"}, "largest_force_left_eV/Å": 0.006}, "electrons_in_r²SCAN": {"net_spin_μB": 1, "moments_in_the_atoms'_spheres_μB": {"N#1": 0.57}, "least_gap_within_one_spin_at_the_k_point_eV": 1.27, "energies_of_other_net_spins_above_it_unrelaxed_eV": {"3 μB": 2.31}}, "top_of_the_host's_phonon_bands_in_r²SCAN": "628 cm⁻¹, from the force constants of a perfect cell of 160 sites. Those lack the long-range field of the longest longitudinal optical waves, which may lie higher, or in a gap. Without that field a gap among the optical bands can also close, and a mode in it then isn't listed.", "local_modes": [{"r²SCAN_wavenumber_cm⁻¹": 644, "degeneracy": 1, "lies": "3% above the host's phonon bands, but so near them that the longest longitudinal optical waves, which the cell lacks, may reach it", "motion": "It mainly stretches In#2–N#1.", "shares_of_its_kinetic_energy": {"N#1": 0.63, "O#6": 0.11, "In#2": 0.02}, "moves_for_a_longest_of_1": {"N#1": "-0.85 0.37 0.37", "In#2": "0.05 -0.02 -0.03", "O#6": "0.29 -0.24 -0.14"}, "changes_of_bonds_with_those_moves": {"N#1–In#2": 1.05, "N#1–In#3": -0.69, "N#1–In#4": -0.62}, "direction_of_N#1's_move": "23° from a ⟨111⟩ direction", "isotopes_in_r²SCAN": [{"change": "¹⁵N in place of ¹⁴N at N#1", "no_value": "It then mixes with other modes, or no longer counts as local."}, {"change": "¹⁸O in place of ¹⁶O at O#6", "wavenumber_cm⁻¹": 641, "shift_cm⁻¹": -3.1}], "by_method_cm⁻¹": {"r²SCAN": 644, "HSE06": 646, "PBEsol": 621, "RPBE": 642}, "methods'_range_as_%_of_their_mean": 4.0}], "light_atoms_in_r²SCAN": [{"atom": "N#1", "neighbours_Å": {"In#2": 2.134, "In#3": 2.184, "In#4": 2.195, "In#5": 2.419}, "principal_axes": [{"axis": "-0.84 0.41 0.35", "force_constant_eV/Å²": 18.4, "own_wavenumber_cm⁻¹": 598, "quartiles_cm⁻¹": [600, 640, 640]}, {"axis": "-0.02 -0.68 0.73", "force_constant_eV/Å²": 10.2, "own_wavenumber_cm⁻¹": 444, "quartiles_cm⁻¹": [420, 450, 480]}, {"axis": "0.54 0.61 0.58", "force_constant_eV/Å²": 6.41, "own_wavenumber_cm⁻¹": 353, "quartiles_cm⁻¹": [280, 280, 400]}]}], "bonds_by_method_Å": {"mean from N#1 to In#2, In#3 and In#4": {"r²SCAN": 2.171, "HSE06": 2.168, "PBEsol": 2.166, "RPBE": 2.166}}, "host_crystal": {"primitive_cell_Å": ["5.0785 5.0785 5.0785", "5.0785 -5.0785 -5.0785", "-5.0785 5.0785 -5.0785"], "supercell_matrices": {"80 sites": [[1, 0, 1], [0, 1, 1], [-1, -1, 0]]}}, "run_times": ["r²SCAN relaxation, force constants and local modes, in VASP, in the small cell (80 atoms): 4,100 s on 16 vCPUs (AMD EPYC).", "HSE06 relaxation and displacements, in VASP, in the small cell (80 atoms): 4,231 s on 32 vCPUs (AMD EPYC).", "PBEsol relaxation and displacements, in VASP, in the small cell (80 atoms): 621 s on 16 vCPUs (AMD EPYC).", "RPBE relaxation and displacements, in VASP, in the small cell (80 atoms): 833 s on 16 vCPUs (AMD EPYC).", "r²SCAN single point at another spin, in VASP, in the small cell (80 atoms): 246 s on 16 vCPUs (AMD EPYC)."]}